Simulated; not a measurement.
{"material": "R-3m PtCoO₂(0001) on Pnma K₂SO₄(100)", "family": "metals on semiconductors and insulators", "design": {"substrate": "K2SO4", "film": "PtCoO2", "fit": 1}, "method": "One abrupt interface between two stoichiometric slabs in vacuum, at 0 K, with the film strained to the substrate. Indices are on the axes of each space group's standard setting. Each crystal was relaxed beforehand in r²SCAN+rVV10 in VASP. The learned potential PET-MAD ranked its faces and endings, and with D3 chose the arrangement, and but for magnetic metals and some other magnets set the film's thinning and inner displacements and each slab's far face, which DFT holds as they are. r²SCAN+rVV10 in our DFT code (PAW, 480 eV, dipole correction) relaxed up to 6 Å on each side of the interface, and the same atoms of each slab alone, for up to three pairs of endings. The values are those of the pair with the highest work of separation less the cost of its two cuts, which is the potential's less what the bare slabs gain in DFT. Band edges are those of the unstrained bulk crystals in HSE06, plus any spin–orbit shift from r²SCAN in VASP, lined up by the atoms' potentials in each slab's middle, and followed to the interface along any field there.", "check_against_measurements": {"summary": "The barriers were compared with published measurements on 249 pairs, whatever face was measured and with a pair's two barriers related by its measured gap, and were 0.45 eV off for electrons and 0.53 for holes (root mean square), with the largest misses on wide gaps. Their differences between two substrates under one metal beat predicting none, though for electrons only narrowly without the gaps of over 5 eV, but those between two metals on one substrate didn't: they were 0.44 eV off against 0.38, though 70% of those measured at 0.2 eV or more had the right sign. The works were compared with those of 62 pairs, mostly from liquid drops on ceramics or glass and then raised by 28% (the median by which the solid metals' calculated surface energies exceed their liquids' measured surface tensions), and were 0.76 J/m² too high on average, most of all on nitrides, SiC and diamond, and their differences were worse than predicting none (1.04 against 0.54 J/m²). The dipole is unchecked. Where two metals' barriers were calculated to differ by 0.65 eV or more, the measured difference was typically a third of that, so a ranking of metals is the calculation's, and may not hold in real contacts. The 25 electron barriers that were calculated at 0.6 eV or less, with 1.5 eV or more for holes, were 0.5 eV too low on average. About a fifth of the library was added after this comparison: most of its magnets, ordered alloys and semimetals, every crystal of over 24 atoms, and those with Pr, Nd or a noble gas. Eleven electron barriers with those metals, seven of them Cr's, were then 0.77 eV off, or 0.43 without Cr on BN, which was 2.2 eV too low. Three more were stopped unfinished.", "properties": {"electron barrier": {"bar": "missed, with an error in a change of substrate of 0.63 eV, against a bar of 0.40 and 1.31 for predicting no change", "least_change_taken_as_resolved": "0.65 eV"}, "hole barrier": {"bar": "missed, with an error in a change of substrate of 0.80 eV, against a bar of 0.40 and 1.71 for predicting no change", "least_change_taken_as_resolved": "0.8 eV"}}, "failed": {"a barrier's change between two metals on one substrate": "an error of 0.44 eV, against a bar of 0.40 and 0.38 for predicting no change", "work of separation": "an error in a change of 1.04 J/m², against a bar of 0.45 and 0.54 for predicting no change"}}, "known_limit": "Against measurements of liquid metals on crystals with a gap, this method's works of separation did worse than predicting no change. They are those of ideal, clean faces, and can be many times the measured ones, above all on diamond, SiC and nitrides.", "warnings": ["Only those faces of K₂SO₄ that have small cells were tried, so it may have one of lower energy.", "Nothing tests how far the two crystals would react in time, or whether this interface could be grown. Other faces, endings or oxygen contents can give very different values."], "caution": "Some of these results are doubtful; see the notes after them.", "substrate": {"formula": "K2SO4", "space_group": "Pnma", "lattice_lengths_A": [7.375, 5.676, 9.922], "face": "(100)", "cells_in_the_ending": 1, "outer_planes_before_relaxing": "KO, KO₃ at 1.3 Å, S₂ at 1.8 Å, KO₃ at 2.2 Å (the cut goes through a plane of K₂O, and leaves it partly filled, with KO)", "on_the_relaxed_bare_face": "each element's outermost atom lies at a depth of 0.0 Å for K, 0.0 Å for O and 1.4 Å for S", "hse06_gap_eV": 7.58, "r2scan_rvv10_gap_without_spin_orbit_coupling_eV": 6.41, "spin_orbit_coupling_included": false, "bare_ionisation_energy_eV": 6.59, "bare_electron_affinity_eV": -1.0}, "film": {"formula": "PtCoO2", "space_group": "R-3m", "lattice_lengths_A": [2.815, 2.815, 17.819], "face": "(0001)", "cells_in_the_ending": 1, "outer_planes_before_relaxing": "Pt, O at 2.0 Å, Co at 3.0 Å", "on_the_relaxed_bare_face": "each element's outermost atom lies at a depth of 0.0 Å for Pt, 2.0 Å for O and 3.0 Å for Co", "note": "The lattice lengths are the unstrained crystal's, and the bare levels the strained film's.", "bare_work_function_eV": 5.14}, "fit": "8 cells of PtCoO₂(0001) on 1 of K₂SO₄(100), with [1-210] along [010], in 56.3 Å² and 134 atoms; the film is strained by +1.7% and +0.8% in the plane and −0.3% along its normal", "values": {"electron_barrier_eV": 2.22, "hole_barrier_eV": 5.36, "work_of_separation_J_per_m2": 0.68, "shortest_distance_across_A": 2.16, "interface_dipole_eV": 3.91}, "standard_errors": {}, "definitions": {"electron_barrier_eV": "The substrate's conduction edge less the Fermi level.", "hole_barrier_eV": "The Fermi level less the substrate's valence edge.", "work_of_separation_J_per_m2": "The energy to part the interface into two relaxed slabs, with the film still strained.", "shortest_distance_across_A": "The shortest distance between an atom of the substrate and one of the film.", "interface_dipole_eV": "How far joining raises the film's levels against the substrate's, from where a common vacuum level puts them."}, "search": ["the learned potential PET-MAD, with D3's dispersion, relaxed 64 placings of 4 pairs of endings, and has a work of separation of 0.93 J/m² for this one", "K₂SO₄ ends, before relaxing and in one cell of its face, in KO, KO₃ at 1.3 Å, S₂ at 1.8 Å, KO₃ at 2.2 Å (the cut goes through a plane of K₂O, and leaves it partly filled, with KO)", "PtCoO₂ ends, before relaxing and in one cell of its face, in Pt, O at 2.0 Å, Co at 3.0 Å"], "other_endings": ["in the same DFT with K₂SO₄ ending in K, O at 0.3 Å, KO₃ at 1.5 Å, S₂ at 1.9 Å (the cut goes through a plane of K₂O, and leaves it partly filled, with K), which ranks 0.13 J/m² behind: electron barrier 4.45 eV, hole barrier 3.14 eV, dipole +2.04 eV and work of separation 0.52 J/m², with a bare ionisation energy of 6.23 eV for K₂SO₄ and Pt–O nearest across (its joined cell's furthest atom, of O, moved 0.95 Å)", "in the same DFT with PtCoO₂ ending in O, Co at 1.0 Å, O at 1.9 Å, which ranks 0.31 J/m² behind: electron barrier 6.83 eV, hole barrier 0.75 eV, dipole +2.06 eV and work of separation 0.43 J/m², with a bare work function of 7.89 eV for PtCoO₂ and O–K nearest across (its joined cell's furthest atom, of O, moved 1.62 Å; less sure, for a field in a slab and a rearranged joined cell)"], "bonding": "shortest distance across 2.16 Å (Pt–O, the film's atom first); contacts within 1.17 times their covalent radii and 0.7 Å of both atoms' shortest: Pt–O 7.1 per nm² at 2.16–2.26 Å, Pt–K 7.1 per nm² at 2.74–3.87 Å", "structure": {"cell_A": [[5.676, 0.0, 0.0], [0.0, 9.922, 0.0], [0.0, 0.0, 43.2]], "symbols": "K O K O O O S S O O O K O K K O K O O O S S O O O K O K K O K O O O S S O O O K O K K O K O O O S S O O O K O K K O K O O O S S O O O K O K O Co O Pt O Co O Pt O Co O Pt O Co O Pt O Co O Pt O Co O Pt O Co O Pt O Co O Pt O Co O Pt O Co O Pt O Co O Pt O Co O Pt O Co O Pt O Co O Pt O Co O Pt O Co O Pt", "substrate_atoms": 70, "positions_from_the_learned_potential_A": [[1.42, 6.91, 6.92], [4.25, 6.53, 6.93], [4.25, 9.18, 7.96], [0.21, 1.42, 8.12], [2.63, 1.41, 8.13], [1.41, 9.23, 8.09], [4.25, 5.83, 8.26], [1.41, 0.72, 8.61], [4.25, 4.37, 8.12], [5.48, 6.26, 9.0], [3.04, 6.26, 9.0], [1.42, 3.89, 9.03], [1.41, 0.7, 10.1], [4.26, 2.0, 10.18], [1.42, 7.9, 10.46], [4.26, 9.08, 10.58], [4.26, 5.89, 11.6], [0.21, 3.49, 11.77], [2.63, 3.48, 11.77], [1.42, 5.57, 11.82], [4.26, 9.13, 12.05], [1.42, 4.17, 12.3], [4.26, 0.61, 12.54], [5.47, 8.44, 12.57], [3.05, 8.44, 12.57], [1.42, 0.9, 12.77], [1.42, 4.13, 13.78], [4.26, 2.96, 13.93], [1.42, 6.96, 14.11], [4.26, 5.79, 14.27], [4.26, 9.03, 15.27], [0.21, 1.48, 15.47], [2.63, 1.48, 15.47], [1.42, 9.32, 15.5], [4.26, 5.76, 15.74], [1.42, 0.79, 15.99], [4.26, 4.35, 16.23], [5.47, 6.44, 16.26], [3.05, 6.44, 16.26], [1.42, 4.07, 16.46], [1.42, 0.83, 17.46], [4.26, 2.0, 17.62], [1.42, 7.92, 17.8], [4.26, 9.09, 17.96], [4.26, 5.86, 18.96], [0.21, 3.48, 19.16], [2.63, 3.48, 19.16], [1.42, 5.57, 19.19], [4.26, 9.11, 19.43], [1.42, 4.17, 19.67], [4.27, 0.59, 19.93], [5.46, 8.39, 19.96], [3.05, 8.41, 19.98], [1.41, 0.82, 20.02], [1.43, 4.13, 21.16], [4.26, 2.94, 21.12], [1.36, 7.05, 21.53], [4.48, 5.82, 22.34], [4.11, 8.69, 22.94], [0.28, 0.43, 22.58], [2.59, 1.01, 22.5], [1.83, 9.37, 24.19], [4.64, 5.86, 23.81], [1.48, 0.66, 23.42], [4.75, 4.45, 24.31], [0.2, 6.62, 24.17], [3.42, 6.53, 24.36], [1.79, 4.38, 23.73], [1.22, 1.83, 24.32], [4.37, 1.98, 24.0], [1.97, 5.9, 36.28], [0.55, 6.72, 35.43], [4.81, 7.55, 34.44], [4.81, 7.56, 32.47], [4.81, 7.56, 30.45], [1.97, 5.92, 29.51], [0.55, 6.75, 28.52], [0.5, 6.76, 26.51], [0.55, 8.38, 36.28], [4.81, 9.21, 35.43], [3.39, 0.11, 34.44], [3.39, 0.12, 32.47], [3.39, 0.11, 30.47], [0.55, 8.4, 29.49], [4.8, 9.23, 28.6], [4.79, 9.28, 26.47], [4.81, 5.9, 36.28], [3.39, 6.72, 35.43], [1.97, 7.55, 34.44], [1.97, 7.56, 32.47], [1.97, 7.57, 30.45], [4.81, 5.92, 29.49], [3.38, 6.76, 28.52], [3.35, 6.73, 26.53], [3.39, 8.38, 36.28], [1.97, 9.21, 35.43], [0.55, 0.11, 34.44], [0.55, 0.12, 32.47], [0.56, 0.11, 30.46], [3.39, 8.4, 29.49], [1.98, 9.23, 28.51], [1.95, 9.25, 26.49], [1.97, 0.94, 36.28], [0.55, 1.76, 35.43], [4.81, 2.59, 34.44], [4.81, 2.6, 32.47], [4.82, 2.61, 30.48], [1.97, 0.95, 29.52], [0.55, 1.79, 28.56], [0.68, 1.78, 26.54], [0.55, 3.42, 36.28], [4.81, 4.24, 35.43], [3.39, 5.07, 34.44], [3.39, 5.08, 32.47], [3.4, 5.11, 30.46], [0.55, 3.44, 29.53], [4.81, 4.25, 28.55], [4.82, 4.26, 26.55], [4.81, 0.94, 36.28], [3.39, 1.76, 35.43], [1.97, 2.59, 34.44], [1.97, 2.6, 32.47], [1.96, 2.6, 30.48], [4.81, 0.94, 29.53], [3.39, 1.79, 28.67], [3.44, 1.75, 26.62], [3.39, 3.42, 36.28], [1.97, 4.24, 35.43], [0.55, 5.07, 34.44], [0.55, 5.08, 32.47], [0.54, 5.1, 30.46], [3.39, 3.44, 29.55], [1.98, 4.26, 28.66], [2.02, 4.2, 26.61]], "relaxed_positions_A": [[1.42, 6.91, 6.92], [4.25, 6.53, 6.93], [4.25, 9.18, 7.96], [0.21, 1.42, 8.12], [2.63, 1.41, 8.13], [1.41, 9.23, 8.09], [4.25, 5.83, 8.26], [1.41, 0.72, 8.61], [4.25, 4.37, 8.12], [5.48, 6.26, 9.0], [3.04, 6.26, 9.0], [1.42, 3.89, 9.03], [1.41, 0.7, 10.1], [4.26, 2.0, 10.18], [1.42, 7.9, 10.46], [4.26, 9.08, 10.58], [4.26, 5.89, 11.6], [0.21, 3.49, 11.77], [2.63, 3.48, 11.77], [1.42, 5.57, 11.82], [4.26, 9.13, 12.05], [1.42, 4.17, 12.3], [4.26, 0.61, 12.54], [5.47, 8.44, 12.57], [3.05, 8.44, 12.57], [1.42, 0.9, 12.77], [1.42, 4.13, 13.78], [4.26, 2.96, 13.93], [1.42, 6.96, 14.11], [4.26, 5.79, 14.27], [4.26, 9.03, 15.27], [0.21, 1.48, 15.47], [2.63, 1.48, 15.47], [1.42, 9.32, 15.5], [4.26, 5.76, 15.74], [1.42, 0.79, 15.99], [4.26, 4.35, 16.23], [5.47, 6.44, 16.26], [3.05, 6.44, 16.26], [1.42, 4.07, 16.46], [1.42, 0.83, 17.46], [4.26, 2.0, 17.62], [1.42, 7.92, 17.8], [4.26, 9.09, 17.96], [4.26, 5.86, 18.96], [0.21, 3.48, 19.16], [2.63, 3.48, 19.16], [1.42, 5.57, 19.19], [4.24, 9.12, 19.44], [1.42, 4.17, 19.68], [4.2, 0.6, 19.89], [5.46, 8.44, 19.95], [3.05, 8.39, 19.95], [1.4, 0.85, 20.03], [1.43, 4.15, 21.16], [4.26, 2.93, 21.22], [1.37, 7.16, 21.74], [4.58, 5.89, 22.52], [4.14, 8.92, 23.43], [0.03, 1.03, 22.34], [2.42, 1.37, 22.48], [1.42, 9.32, 23.45], [4.66, 5.89, 23.99], [1.24, 0.83, 23.2], [4.78, 4.47, 24.46], [0.2, 6.64, 24.41], [3.41, 6.5, 24.51], [1.72, 4.29, 23.8], [1.05, 1.65, 24.44], [4.17, 2.12, 24.17], [1.98, 5.8, 36.41], [0.56, 6.63, 35.56], [4.82, 7.46, 34.57], [4.81, 7.47, 32.6], [4.81, 7.45, 30.59], [1.97, 5.82, 29.64], [0.56, 6.66, 28.64], [0.49, 6.68, 26.66], [0.56, 8.28, 36.41], [4.82, 9.11, 35.56], [3.4, 0.02, 34.57], [3.39, 0.03, 32.6], [3.39, 0.02, 30.61], [0.55, 8.3, 29.65], [4.82, 9.11, 28.73], [4.78, 9.16, 26.57], [4.81, 5.8, 36.41], [3.4, 6.63, 35.56], [1.98, 7.46, 34.57], [1.97, 7.47, 32.6], [1.97, 7.47, 30.6], [4.81, 5.82, 29.61], [3.37, 6.65, 28.65], [3.35, 6.6, 26.67], [3.4, 8.28, 36.41], [1.98, 9.11, 35.56], [0.56, 0.02, 34.57], [0.56, 0.03, 32.6], [0.55, 0.02, 30.6], [3.39, 8.3, 29.65], [1.97, 9.13, 28.72], [1.98, 9.03, 26.64], [1.98, 0.84, 36.41], [0.56, 1.67, 35.56], [4.82, 2.5, 34.57], [4.81, 2.51, 32.6], [4.82, 2.51, 30.6], [1.97, 0.86, 29.66], [0.56, 1.67, 28.64], [0.67, 1.59, 26.65], [0.56, 3.32, 36.41], [4.82, 4.15, 35.56], [3.4, 4.98, 34.57], [3.39, 4.99, 32.6], [3.4, 5.01, 30.59], [0.56, 3.34, 29.64], [4.82, 4.15, 28.65], [4.85, 4.19, 26.68], [4.81, 0.84, 36.41], [3.4, 1.67, 35.56], [1.98, 2.5, 34.57], [1.97, 2.51, 32.6], [1.96, 2.51, 30.61], [4.81, 0.85, 29.65], [3.38, 1.71, 28.76], [3.41, 1.42, 26.72], [3.4, 3.32, 36.41], [1.98, 4.15, 35.56], [0.56, 4.98, 34.57], [0.56, 4.99, 32.6], [0.54, 5.0, 30.59], [3.39, 3.34, 29.67], [1.98, 4.17, 28.75], [2.1, 3.94, 26.66]], "largest_force_eV_per_A": 0.035}, "notes_on_the_results": {"warnings": ["K₂SO₄'s bare levels, and so the dipole, are those of its partly filled plane, and may be far from a real surface's. So may the line-up, where the crystals hardly bond."]}, "run_times": ["structure search with the learned potential PET-MAD and D3 (134 atoms): 775 s on 16 vCPUs (AMD EPYC).", "r²SCAN+rVV10 potentials and edges of a bulk crystal in our DFT code (28 atoms): 11 s on 16 vCPUs (AMD EPYC).", "HSE06 band edges of a bulk crystal in our DFT code (28 atoms): 6 s on 60 vCPUs (AMD EPYC).", "r²SCAN+rVV10 relaxation of a slab in our DFT code (134 atoms): 1,291 s on 16 vCPUs (AMD EPYC).", "r²SCAN+rVV10 single point of a slab in our DFT code, 7 runs (64 to 134 atoms): 42 to 747 s each on 16 vCPUs (AMD EPYC, Intel Xeon).", "r²SCAN+rVV10 relaxation of a slab in our DFT code, 6 runs (64 to 134 atoms): 47 to 418 s each on 16 vCPUs (AMD EPYC)."]}